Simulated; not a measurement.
{"series": "The slip by [0 0 1] on (1 1 0) in rutile-type crystals", "what_changes": "the crystal", "about": "These values are gathered from the members' own records, and the series may have further members that aren't given here. A pair of members is compared in the methods that have both. The methods disagree on it if two put it in opposite orders, each by more than any stated margin, and it's otherwise too close to tell if one is within that margin. Signs are counted likewise. A percentage is null where the mean size is within the margin. Agreement between methods doesn't show that they're right.", "quantities": [{"quantity": "the highest energy on the straight path, in mJ/m²", "methods_and_checks": ["r²SCAN relaxed a member in the DFT code, with plane waves and PAW, and any other functional is a single point on that structure, scaled to its own volume but for HSE06 and TASK. The energy of slip hasn't been checked against measurements."], "members": [{"member": "TiO2", "r2SCAN": 1334.0, "HSE06": 1271.0, "PBEsol": 1241.0, "LDA": 1506.0}, {"member": "GeO2", "r2SCAN": 2160.0, "HSE06": 2102.0, "PBEsol": 2003.0, "LDA": 2286.0}, {"member": "SnO2", "r2SCAN": 2191.0, "HSE06": 2202.0, "PBEsol": 1997.0, "LDA": 2148.0}], "agreement": {"margin": 5.0, "all methods": {"on_each_member's_sign": {"agree": 3, "disagree": 0}, "on_each_pair's_order": {"agree": 2, "disagree": 1}}, "HSE06 against r2SCAN": {"on_each_member's_sign": {"agree": 3, "disagree": 0}, "on_each_pair's_order": {"agree": 3, "disagree": 0}, "mean_difference": -36.7, "mean_absolute_difference_as_percent_of_the_mean_size": 2.3, "mean_absolute_difference_in_changes_between_members_as_percent_of_their_mean_size": 8.6}, "PBEsol against r2SCAN": {"on_each_member's_sign": {"agree": 3, "disagree": 0}, "on_each_pair's_order": {"agree": 2, "disagree": 1}, "mean_difference": -148.0, "mean_absolute_difference_as_percent_of_the_mean_size": 7.8, "mean_absolute_difference_in_changes_between_members_as_percent_of_their_mean_size": 11.8}, "LDA against r2SCAN": {"on_each_member's_sign": {"agree": 3, "disagree": 0}, "on_each_pair's_order": {"agree": 2, "disagree": 1}, "mean_difference": 85.0, "mean_absolute_difference_as_percent_of_the_mean_size": 6.0, "mean_absolute_difference_in_changes_between_members_as_percent_of_their_mean_size": 25.1}}}, {"quantity": "the highest energy on the path that relaxes sideways, in mJ/m²", "methods_and_checks": ["r²SCAN relaxed a member in the DFT code, with plane waves and PAW, and any other functional is a single point on that structure, scaled to its own volume but for HSE06 and TASK. The energy of slip hasn't been checked against measurements."], "members": [{"member": "TiO2", "r2SCAN": 1223.0, "HSE06": 1116.0, "PBEsol": 1135.0, "LDA": 1427.0}, {"member": "GeO2", "r2SCAN": 2014.0, "HSE06": 1913.0, "PBEsol": 1865.0, "LDA": 2172.0}], "agreement": {"margin": 5.0, "all methods": {"on_each_member's_sign": {"agree": 2, "disagree": 0}, "on_each_pair's_order": {"agree": 1, "disagree": 0}}, "HSE06 against r2SCAN": {"on_each_member's_sign": {"agree": 2, "disagree": 0}, "on_each_pair's_order": {"agree": 1, "disagree": 0}, "mean_difference": -104.0, "mean_absolute_difference_as_percent_of_the_mean_size": 6.4, "mean_absolute_difference_in_changes_between_members_as_percent_of_their_mean_size": 0.8}, "PBEsol against r2SCAN": {"on_each_member's_sign": {"agree": 2, "disagree": 0}, "on_each_pair's_order": {"agree": 1, "disagree": 0}, "mean_difference": -118.0, "mean_absolute_difference_as_percent_of_the_mean_size": 7.3, "mean_absolute_difference_in_changes_between_members_as_percent_of_their_mean_size": 7.7}, "LDA against r2SCAN": {"on_each_member's_sign": {"agree": 2, "disagree": 0}, "on_each_pair's_order": {"agree": 1, "disagree": 0}, "mean_difference": 181.0, "mean_absolute_difference_as_percent_of_the_mean_size": 11.2, "mean_absolute_difference_in_changes_between_members_as_percent_of_their_mean_size": 5.8}}}]}